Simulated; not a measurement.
{"formula": "BaCuCmSe3", "space_group": "Cmcm", "property": "magnetic ordering temperature, exchange couplings and magnons", "method": {"name": "r²SCAN+rVV10 fit to collinear orders' energies, with a classical Monte Carlo", "program": "The DFT code and UppASD 6.0.2", "known_error": "Our tests had too few crystals with such spins to give its error."}, "notes": ["The couplings are from the energies of collinear orders, with the relaxed crystal held. 12 runs were made, in cells of up to 24 atoms. The k-meshes have 20 to 48 points.", "The Curie–Weiss temperature is much rougher than an ordering temperature, and can have the wrong sign where couplings compete.", "With the same couplings, quantum spins S would have mean-field and Curie–Weiss temperatures (S + 1)/S times as large as these classical ones.", "The remaining notes are on the crystal's structure and ground state.", "Nearly all the compounds of Cm from which the hull is built are copies of like elements' compounds, so a missing competing phase is likelier than usual.", "The gap in r²SCAN+rVV10 is typically 20 to 30% too narrow, by our tests.", "With spin–orbit coupling a gap in r²SCAN+rVV10 is usually too narrow, so it needn't be nearer the real one than the gap without.", "r²SCAN+rVV10 can choose the wrong magnetic order, or give one to a crystal that really has none."], "caution": "Some of these results are doubtful; see the notes after them.", "structure": {"cell": {"a": 4.191, "b": 13.918, "c": 10.768}, "sites": [["Ba", "4c", 0, 0.2542, 0.25], ["Cu", "4c", 0, 0.533, 0.25], ["Cm", "4a", 0, 0, 0], ["Se", "4c", 0, 0.9317, 0.25], ["Se", "8f", 0, 0.3632, 0.5657]], "relaxed_in": "r²SCAN+rVV10", "starting_structure": "a guess, made by putting other elements into another crystal's structure, with its cell estimated from like compounds, by learned potentials and a fit to DFT's volumes"}, "values": {"neel_temperature_K": null}, "ground_state": {"method": "r²SCAN+rVV10", "program": "dft", "energy_above_hull_meV_per_atom": 0, "magnetic_order": "antiferromagnetic"}, "notes_on_the_results": {"notes": ["Because of the f moments of Cm, none of the figures below is given as a value.", "They are fitted to E = −Σ J e·e over pairs of unit vectors, so a positive J favours parallel spins. There are 4 couplings, out to 7.3 Å, which take in those of longer bonds. The model lacks a coupling between spins two steps apart along a row of neighbours, at 8.4 Å, which no order in a merely doubled cell can show. The fit misses the energies by 0.05 meV per spin, where those energies span 4.9 meV per spin. So large a misfit could hide weak couplings that matter, so the results are rough. The spins are Cm 7.0 μB, by the orders' net moments. Spin–orbit coupling is left out, and the functional describes the f moments of Cm badly, so what follows may be far from the truth.", "The chief couplings in meV, each with the first atom's number of such neighbours and how their spins lie: Cm–Cm −1.14 (2 at 4.19 Å, opposed), −1.24 (2 at 5.38 Å, opposed), −0.13 (4 at 6.82 Å, parallel), −0.05 (4 at 7.27 Å, half opposed).", "All of one atom's couplings add up to: Cm +4.27 meV. In such a sum each counts as positive where it favours this order. In the model, parallel spins lie 4.9 meV per spin above this order, with the structure held.", "This order isn't quite stable in the model, but cooling it in UppASD finds nothing that is lower by a thousandth of its energy.", "In a classical Monte Carlo (UppASD) it orders at 5.3 K, against 17 K in mean field. In one direction its order has next to no stiffness, since its layers or chains are hardly coupled or since couplings cancel, and a lone layer or chain of such spins never quite orders. So the Monte Carlo's figure is only an estimate: the temperature at which the order spreads across the finite sample that was simulated, or across one of its layers. Whether and where the real crystal orders would depend on its anisotropy and on quantum fluctuations, which are left out. The Curie–Weiss temperature is −21 K for these classical spins.", "Magnons, by UppASD's linear spin-wave theory without anisotropy: their band is 1.2 meV wide, and long waves travel at 0.72 km/s in the fastest direction. The long waves' speed in the slowest direction couldn't be settled.", "The remaining notes are on the crystal's structure and ground state.", "The ground state's band edges weren't searched for again with spin–orbit coupling, so its gap with that may be too wide."]}, "run_times": {"this_property": ["r²SCAN+rVV10 single point, 11 runs (spin-polarised): from 24 s (12 atoms, 48 k-points) to 2.6 min (24 atoms, 20 k-points) on 16 vCPUs, summing to 15 min.", "r²SCAN+rVV10 single point (12 atoms, 48 k-points, spin-polarised): 1.8 min on 4 vCPUs (Intel Xeon).", "UppASD, classical Heisenberg Monte Carlo temperature scan with the model's ground state and spin waves (4 spins and 24 couplings per cell, supercells of some thousands of spins): 26 s on 16 vCPUs (AMD EPYC).", "Together these used 4.2 vCPU-hours."]}}